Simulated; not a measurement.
{"material": "P2₁/m TiS₃(001) on P-4m2 InGaAs₂(100) [zincblende (110)]", "family": "junctions of semiconductors and insulators", "design": {"substrate": "InGaAs2", "film": "TiS3", "fit": 1}, "method": "One abrupt interface between two stoichiometric slabs in vacuum, at 0 K, with the film strained to the substrate. Indices are on the axes of each space group's standard setting. Each crystal was relaxed beforehand in r²SCAN+rVV10 in VASP. The learned potential PET-MAD ranked its faces and endings, and with D3 chose the arrangement, and but for magnetic metals and some other magnets set the film's thinning and inner displacements and each slab's far face, which DFT holds as they are. r²SCAN+rVV10 in our DFT code (PAW, 480 eV, dipole correction) relaxed up to 6 Å on each side of the interface, and the same atoms of each slab alone, for up to three pairs of endings. The values are those of the pair with the highest work of separation less the cost of its two cuts, which is the potential's less what the bare slabs gain in DFT. Band edges are those of the unstrained bulk crystals in HSE06, plus any spin–orbit shift from r²SCAN in VASP, lined up by the atoms' potentials in each slab's middle, and followed to the interface along any field there.", "check_against_measurements": {"summary": "The valence offsets were compared with published measurements on 103 pairs, whatever face was measured, and the conduction offsets on 40, many of them derived from measured gaps. They were 0.91 and 0.93 eV off (root mean square). Half of the valence offsets were within 0.38 eV, but 19 missed by over 1 eV, and the worst by 3.9 eV. Sorted afterwards, those with a face that is said to be made neutral by a partly filled plane, or with a warning of a field, did no better than predicting no change, and those with a gap of over 6 eV were about 1.2 eV off. The work and the dipole are unchecked. About a fifth of the library was added after this comparison: most of its magnets, ordered alloys and semimetals, every crystal of over 24 atoms, and those with Pr, Nd or a noble gas.", "properties": {"valence offset": {"bar": "missed, with a mean error in a change of 0.92 eV, against a bar of 0.35 and 1.76 for predicting no change", "least_change_taken_as_resolved": "0.95 eV"}, "conduction offset": {"bar": "missed, with a mean error in a change of 0.70 eV, against a bar of 0.35 and 1.42 for predicting no change", "least_change_taken_as_resolved": "0.95 eV"}}}, "warnings": ["Under this face, InGaAs₂'s ordered cell has planes with unlike shares of In and Ga, where a random alloy's are alike. So its bare levels and the values belong to this ordering and ending, and needn't be the alloy's.", "InGaAs₂ is a small ordered cell, which stands for a crystal whose mixed atoms are usually disordered. Its gap and band edges may differ from a random one's by a few tenths of an eV.", "Nothing tests how far the two crystals would react in time, or whether this interface could be grown. Other faces, endings or oxygen contents can give very different values."], "substrate": {"formula": "InGaAs2", "space_group": "P-4m2", "lattice_lengths_A": [4.129, 4.129, 5.929], "face": "(100)", "cells_in_the_ending": 1, "outer_planes_before_relaxing": "InAs, GaAs at 2.1 Å", "on_the_relaxed_bare_face": "each element's outermost atom lies at a depth of 0.0 Å for As, 0.7 Å for In and 2.2 Å for Ga", "hse06_gap_eV": 0.56, "r2scan_rvv10_gap_without_spin_orbit_coupling_eV": 0.33, "spin_orbit_coupling_included": true, "bare_ionisation_energy_eV": 4.96, "bare_electron_affinity_eV": 4.4}, "film": {"formula": "TiS3", "space_group": "P2_1/m", "lattice_lengths_A": [4.988, 3.403, 8.81], "face": "(001)", "cells_in_the_ending": 1, "outer_planes_before_relaxing": "S₂, Ti at 1.5 Å, S at 2.4 Å", "on_the_relaxed_bare_face": "each element's outermost atom lies at a depth of 0.0 Å for S and 1.5 Å for Ti", "note": "The lattice lengths are the unstrained crystal's, and the bare levels the strained film's.", "hse06_gap_eV": 1.09, "r2scan_rvv10_gap_without_spin_orbit_coupling_eV": 0.49, "spin_orbit_coupling_included": false, "bare_ionisation_energy_eV": 5.79, "bare_electron_affinity_eV": 4.71}, "fit": "3 cells of TiS₃(001) on 2 of InGaAs₂(100), with [1-10] along [001], in 49.0 Å² and 120 atoms; the film is strained by −0.3% and −3.6% in the plane and +1.1% along its normal", "values": {"valence_offset_eV": -0.68, "conduction_offset_eV": -0.16, "work_of_separation_J_per_m2": 0.3, "shortest_distance_across_A": 3.47, "interface_dipole_eV": 0.15, "alignment": "staggered (type II), with the lower conduction edge in TiS₃ and the higher valence edge in InGaAs₂"}, "standard_errors": {}, "definitions": {"valence_offset_eV": "The film's valence edge less the substrate's.", "conduction_offset_eV": "The film's conduction edge less the substrate's.", "work_of_separation_J_per_m2": "The energy to part the interface into two relaxed slabs, with the film still strained.", "shortest_distance_across_A": "The shortest distance between an atom of the substrate and one of the film.", "interface_dipole_eV": "How far joining raises the film's levels against the substrate's, from where a common vacuum level puts them."}, "search": ["the learned potential PET-MAD, with D3's dispersion, relaxed 32 placings of 2 pairs of endings, and has a work of separation of 0.31 J/m² for this one", "InGaAs₂ ends, before relaxing and in one cell of its face, in InAs, GaAs at 2.1 Å", "TiS₃ ends, before relaxing and in one cell of its face, in S₂, Ti at 1.5 Å, S at 2.4 Å", "InGaAs₂'s indices are on its ordered cell's axes, and its (100) is the (110) face of its parent zincblende"], "other_endings": ["in the same DFT with InGaAs₂ ending in GaAs, InAs at 2.1 Å, which ranks 0.04 J/m² behind: valence offset −0.55 eV, conduction offset −0.02 eV, dipole +0.07 eV and work of separation 0.26 J/m², with a bare ionisation energy of 5.18 eV for InGaAs₂ and S–As nearest across (its joined cell's furthest atom, of Ga, moved 0.61 Å)"], "bonding": "shortest distance across 3.47 Å (S–As, the film's atom first); contacts within 1.17 times their covalent radii and 0.7 Å of both atoms' shortest: none", "structure": {"cell_A": [[0.0, 5.929, 0.0], [-8.257, 0.0, 0.0], [0.0, 0.0, 64.0]], "symbols": "Ga As In As Ga As In As Ga As In As Ga As In As Ga As In As Ga As In As Ga As In As Ga As In As Ga As In As Ga As In As Ga As In As Ga As In As S S Ti S S Ti S S S S Ti S S Ti S S S S Ti S S Ti S S S S Ti S S Ti S S S S Ti S S Ti S S S S Ti S S Ti S S S S Ti S S Ti S S S S Ti S S Ti S S S S Ti S S Ti S S", "substrate_atoms": 48, "positions_from_the_learned_potential_A": [[-2.07, 2.57, 7.99], [-4.13, 1.47, 7.22], [-4.13, 0.03, 9.46], [-2.07, 4.35, 9.65], [-2.06, 2.94, 11.69], [-4.13, 1.56, 11.63], [-4.13, 0.0, 13.73], [-2.06, 4.33, 13.73], [-2.06, 2.96, 15.79], [-4.13, 1.6, 15.79], [-4.13, 0.0, 17.86], [-2.06, 4.33, 17.86], [-2.06, 2.96, 19.92], [-4.13, 1.6, 19.92], [-4.13, 0.0, 21.98], [-2.06, 4.33, 21.98], [-2.06, 2.96, 24.05], [-4.13, 1.6, 24.05], [-4.13, 0.0, 26.12], [-2.06, 4.31, 26.11], [-2.06, 3.0, 28.23], [-4.13, 1.62, 28.2], [-4.14, 5.56, 29.86], [-2.08, 4.13, 30.41], [-6.2, 2.57, 7.99], [-0.0, 1.47, 7.22], [-8.26, 0.03, 9.46], [-6.19, 4.35, 9.65], [-6.19, 2.94, 11.69], [-8.26, 1.56, 11.63], [0.0, 0.0, 13.73], [-6.19, 4.33, 13.73], [-6.19, 2.96, 15.79], [0.0, 1.6, 15.79], [0.0, 0.0, 17.86], [-6.19, 4.33, 17.86], [-6.19, 2.96, 19.92], [0.0, 1.6, 19.92], [0.0, 0.0, 21.98], [-6.19, 4.33, 21.98], [-6.19, 2.96, 24.05], [0.0, 1.6, 24.05], [-0.0, 0.0, 26.12], [-6.19, 4.32, 26.1], [-6.19, 3.0, 28.22], [-0.0, 1.63, 28.2], [-0.02, 5.57, 29.85], [-6.21, 4.14, 30.39], [-4.4, 1.0, 56.78], [-5.96, 4.62, 56.76], [-7.94, 4.78, 55.27], [-6.56, 0.83, 54.33], [-6.56, 3.79, 53.49], [-5.18, 5.77, 52.56], [-7.17, 0.0, 51.06], [-5.97, 1.63, 51.04], [-6.53, 3.89, 47.97], [-5.33, 5.52, 47.94], [-7.31, 5.68, 46.45], [-5.93, 1.73, 45.51], [-5.94, 4.69, 44.66], [-4.56, 0.74, 43.72], [-6.54, 0.9, 42.23], [-8.1, 4.51, 42.2], [-5.91, 4.79, 39.14], [-4.7, 0.49, 39.11], [-6.69, 0.65, 37.62], [-8.06, 4.61, 36.68], [-5.31, 5.59, 35.84], [-6.68, 3.62, 34.91], [-5.89, 1.81, 33.38], [-7.5, 5.45, 33.39], [-7.15, 2.98, 56.78], [-0.46, 0.66, 56.76], [-2.43, 0.83, 55.27], [-1.06, 2.8, 54.33], [-1.06, 5.77, 53.49], [-7.94, 1.82, 52.56], [-1.66, 1.98, 51.06], [-0.47, 3.61, 51.04], [-1.03, 5.87, 47.97], [-8.08, 1.56, 47.94], [-1.81, 1.73, 46.45], [-0.43, 3.7, 45.51], [-0.43, 0.74, 44.66], [-7.31, 2.72, 43.72], [-1.03, 2.88, 42.23], [-2.59, 0.56, 42.2], [-0.4, 0.84, 39.14], [-7.46, 2.47, 39.11], [-1.18, 2.63, 37.62], [-2.56, 0.65, 36.68], [-8.06, 1.64, 35.84], [-1.19, 5.6, 34.9], [-0.38, 3.76, 33.44], [-1.97, 1.48, 33.39], [-1.65, 4.95, 56.78], [-3.21, 2.64, 56.76], [-5.19, 2.8, 55.27], [-3.81, 4.78, 54.33], [-3.81, 1.81, 53.49], [-2.43, 3.79, 52.56], [-4.41, 3.95, 51.06], [-3.22, 5.59, 51.04], [-3.78, 1.91, 47.97], [-2.58, 3.54, 47.94], [-4.56, 3.7, 46.45], [-3.18, 5.68, 45.51], [-3.18, 2.72, 44.66], [-1.8, 4.69, 43.72], [-3.79, 4.85, 42.23], [-5.34, 2.54, 42.2], [-3.15, 2.81, 39.14], [-1.95, 4.44, 39.11], [-3.93, 4.6, 37.62], [-5.31, 2.62, 36.68], [-2.56, 3.62, 35.84], [-3.94, 1.64, 34.9], [-3.16, 5.77, 33.38], [-4.71, 3.45, 33.43]], "relaxed_positions_A": [[-2.07, 2.57, 7.99], [-4.13, 1.47, 7.22], [-4.13, 0.03, 9.46], [-2.07, 4.35, 9.65], [-2.06, 2.94, 11.69], [-4.13, 1.56, 11.63], [-4.13, 0.0, 13.73], [-2.06, 4.33, 13.73], [-2.06, 2.96, 15.79], [-4.13, 1.6, 15.79], [-4.13, 0.0, 17.86], [-2.06, 4.33, 17.86], [-2.06, 2.96, 19.92], [-4.13, 1.6, 19.92], [-4.13, 0.0, 21.98], [-2.06, 4.33, 21.98], [-2.06, 2.96, 24.05], [-4.13, 1.6, 24.05], [-4.13, 0.0, 26.12], [-2.06, 4.32, 26.11], [-2.06, 3.01, 28.22], [-4.12, 1.62, 28.2], [-4.14, 5.56, 29.86], [-2.08, 4.11, 30.41], [-6.2, 2.57, 7.99], [-0.0, 1.47, 7.22], [-8.26, 0.03, 9.46], [-6.19, 4.35, 9.65], [-6.19, 2.94, 11.69], [-8.26, 1.56, 11.63], [0.0, 0.0, 13.73], [-6.19, 4.33, 13.73], [-6.19, 2.96, 15.79], [0.0, 1.6, 15.79], [0.0, 0.0, 17.86], [-6.19, 4.33, 17.86], [-6.19, 2.96, 19.92], [0.0, 1.6, 19.92], [0.0, 0.0, 21.98], [-6.19, 4.33, 21.98], [-6.19, 2.96, 24.05], [0.0, 1.6, 24.05], [0.0, 0.0, 26.12], [-6.19, 4.32, 26.11], [-6.19, 3.0, 28.21], [0.0, 1.62, 28.2], [-0.02, 5.56, 29.86], [-6.21, 4.13, 30.38], [-4.4, 1.0, 56.79], [-5.97, 4.62, 56.77], [-7.94, 4.78, 55.28], [-6.56, 0.83, 54.33], [-6.56, 3.79, 53.5], [-5.19, 5.77, 52.56], [-7.17, 0.0, 51.07], [-5.97, 1.64, 51.04], [-6.54, 3.89, 47.98], [-5.33, 5.52, 47.95], [-7.32, 5.68, 46.46], [-5.94, 1.73, 45.52], [-5.94, 4.69, 44.67], [-4.56, 0.74, 43.73], [-6.54, 0.9, 42.24], [-8.1, 4.51, 42.21], [-5.91, 4.79, 39.14], [-4.7, 0.49, 39.12], [-6.69, 0.65, 37.62], [-8.06, 4.61, 36.69], [-5.31, 5.6, 35.84], [-6.68, 3.62, 34.91], [-5.9, 1.81, 33.38], [-7.5, 5.44, 33.38], [-7.15, 2.98, 56.79], [-0.46, 0.66, 56.77], [-2.44, 0.83, 55.28], [-1.06, 2.8, 54.33], [-1.06, 5.77, 53.5], [-7.94, 1.82, 52.56], [-1.66, 1.98, 51.07], [-0.47, 3.61, 51.04], [-1.03, 5.87, 47.98], [-8.08, 1.57, 47.95], [-1.81, 1.73, 46.46], [-0.43, 3.71, 45.52], [-0.43, 0.74, 44.67], [-7.31, 2.72, 43.73], [-1.04, 2.88, 42.24], [-2.59, 0.56, 42.21], [-0.4, 0.84, 39.14], [-7.46, 2.47, 39.12], [-1.18, 2.63, 37.62], [-2.56, 0.66, 36.69], [-8.06, 1.64, 35.84], [-1.19, 5.59, 34.9], [-0.39, 3.76, 33.44], [-1.96, 1.48, 33.38], [-1.65, 4.95, 56.79], [-3.21, 2.64, 56.77], [-5.19, 2.8, 55.28], [-3.81, 4.78, 54.33], [-3.81, 1.81, 53.5], [-2.43, 3.79, 52.56], [-4.42, 3.96, 51.07], [-3.22, 5.59, 51.04], [-3.78, 1.91, 47.98], [-2.58, 3.54, 47.95], [-4.56, 3.71, 46.46], [-3.18, 5.68, 45.52], [-3.19, 2.72, 44.67], [-1.81, 4.69, 43.73], [-3.79, 4.86, 42.24], [-5.35, 2.54, 42.21], [-3.16, 2.82, 39.14], [-1.95, 4.44, 39.12], [-3.94, 4.61, 37.62], [-5.31, 2.63, 36.69], [-2.56, 3.62, 35.84], [-3.94, 1.64, 34.9], [-3.17, 5.76, 33.39], [-4.71, 3.46, 33.43]], "largest_force_eV_per_A": 0.017}, "run_times": ["structure search with the learned potential PET-MAD and D3 (120 atoms): 194 s on 16 vCPUs (AMD EPYC).", "r²SCAN+rVV10 potentials and edges of a bulk crystal in our DFT code, 2 runs (4 to 8 atoms): 4 to 6 s each on 16 vCPUs (AMD EPYC).", "HSE06 band edges of a bulk crystal in our DFT code, 2 runs (4 to 8 atoms): 6 to 7 s each on 16 vCPUs (AMD EPYC).", "r²SCAN+rVV10 relaxation of a slab in our DFT code, 5 runs (48 to 120 atoms): 30 to 210 s each on 16 vCPUs (AMD EPYC, Intel Xeon).", "r²SCAN+rVV10 single point of a slab in our DFT code, 5 runs (48 to 120 atoms): 76 to 349 s each on 16 vCPUs (Intel Xeon)."]}